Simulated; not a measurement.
{"material": "P-4m2 AlInAs₂(112) [zincblende (110)] on R3m MoS₂(0001)", "family": "junctions of semiconductors and insulators", "design": {"substrate": "MoS2 R3m", "film": "AlInAs2", "fit": 1}, "method": "One abrupt interface between two stoichiometric slabs in vacuum, at 0 K, with the film strained to the substrate. Indices are on the axes of each space group's standard setting. Each crystal was relaxed beforehand in r²SCAN+rVV10 in VASP. The learned potential PET-MAD ranked its faces and endings, and with D3 chose the arrangement, and but for magnetic metals and some other magnets set the film's thinning and inner displacements and each slab's far face, which DFT holds as they are. r²SCAN+rVV10 in our DFT code (PAW, 480 eV, dipole correction) relaxed up to 6 Å on each side of the interface, and the same atoms of each slab alone, for up to three pairs of endings. The values are those of the pair with the highest work of separation less the cost of its two cuts, which is the potential's less what the bare slabs gain in DFT. Band edges are those of the unstrained bulk crystals in HSE06, plus any spin–orbit shift from r²SCAN in VASP, lined up by the atoms' potentials in each slab's middle, and followed to the interface along any field there.", "check_against_measurements": {"summary": "The valence offsets were compared with published measurements on 103 pairs, whatever face was measured, and the conduction offsets on 40, many of them derived from measured gaps. They were 0.91 and 0.93 eV off (root mean square). Half of the valence offsets were within 0.38 eV, but 19 missed by over 1 eV, and the worst by 3.9 eV. Sorted afterwards, those with a face that is said to be made neutral by a partly filled plane, or with a warning of a field, did no better than predicting no change, and those with a gap of over 6 eV were about 1.2 eV off. The work and the dipole are unchecked. About a fifth of the library was added after this comparison: most of its magnets, ordered alloys and semimetals, every crystal of over 24 atoms, and those with Pr, Nd or a noble gas.", "properties": {"valence offset": {"bar": "missed, with a mean error in a change of 0.92 eV, against a bar of 0.35 and 1.76 for predicting no change", "least_change_taken_as_resolved": "0.95 eV"}, "conduction offset": {"bar": "missed, with a mean error in a change of 0.70 eV, against a bar of 0.35 and 1.42 for predicting no change", "least_change_taken_as_resolved": "0.95 eV"}}}, "known_limit": "Our DFT code often warns that a k-mesh, which is shifted off Γ, lacks the crystal's symmetry. For 107 bulk crystals with that warning, the HSE06 gaps were within 0.1 eV of VASP's. Its effect on the slabs is untested.", "warnings": ["AlInAs₂ is a small ordered cell, which stands for a crystal whose mixed atoms are usually disordered. Its gap and band edges may differ from a random one's by a few tenths of an eV.", "Nothing tests how far the two crystals would react in time, or whether this interface could be grown. Other faces, endings or oxygen contents can give very different values."], "substrate": {"formula": "MoS2", "space_group": "R3m", "lattice_lengths_A": [3.178, 3.178, 18.608], "face": "(0001)", "cells_in_the_ending": 1, "outer_planes_before_relaxing": "S, Mo at 1.6 Å", "on_the_relaxed_bare_face": "each element's outermost atom lies at a depth of 0.0 Å for S and 1.6 Å for Mo", "hse06_gap_eV": 1.41, "r2scan_rvv10_gap_without_spin_orbit_coupling_eV": 1.02, "spin_orbit_coupling_included": true, "bare_ionisation_energy_eV": 5.74, "bare_electron_affinity_eV": 4.33}, "film": {"formula": "AlInAs2", "space_group": "P-4m2", "lattice_lengths_A": [4.14, 4.14, 5.898], "face": "(112)", "cells_in_the_ending": 1, "outer_planes_before_relaxing": "AlInAs₂, AlInAs₂ at 2.2 Å", "on_the_relaxed_bare_face": "each element's outermost atom lies at a depth of 0.0 Å for As, 0.7 Å for In and 0.8 Å for Al", "note": "The lattice lengths are the unstrained crystal's, and the bare levels the strained film's.", "hse06_gap_eV": 1.4, "r2scan_rvv10_gap_without_spin_orbit_coupling_eV": 1.22, "spin_orbit_coupling_included": true, "bare_ionisation_energy_eV": 5.34, "bare_electron_affinity_eV": 3.94}, "fit": "2 cells of AlInAs₂(112) on 11 of MoS₂(0001), with [11-1] along [41-50], in 96.2 Å² and 220 atoms; the film is strained by +2.6% and −3.6% in the plane and +0.8% along its normal", "values": {"valence_offset_eV": 0.29, "conduction_offset_eV": 0.28, "work_of_separation_J_per_m2": 0.25, "shortest_distance_across_A": 3.18, "interface_dipole_eV": -0.11, "alignment": "staggered (type II), with the lower conduction edge in MoS₂ and the higher valence edge in AlInAs₂"}, "standard_errors": {}, "definitions": {"valence_offset_eV": "The film's valence edge less the substrate's.", "conduction_offset_eV": "The film's conduction edge less the substrate's.", "work_of_separation_J_per_m2": "The energy to part the interface into two relaxed slabs, with the film still strained.", "shortest_distance_across_A": "The shortest distance between an atom of the substrate and one of the film.", "interface_dipole_eV": "How far joining raises the film's levels against the substrate's, from where a common vacuum level puts them."}, "search": ["the learned potential PET-MAD, with D3's dispersion, relaxed 32 placings, and has a work of separation of 0.26 J/m² for this one", "MoS₂ ends, before relaxing and in one cell of its face, in S, Mo at 1.6 Å", "AlInAs₂ ends, before relaxing and in one cell of its face, in AlInAs₂, AlInAs₂ at 2.2 Å", "AlInAs₂'s indices are on its ordered cell's axes, and its (112) is the (110) face of its parent zincblende"], "other_endings": [], "bonding": "shortest distance across 3.18 Å (As–S, the film's atom first); contacts within 1.17 times their covalent radii and 0.7 Å of both atoms' shortest: none", "structure": {"cell_A": [[-1.589, 8.256, 0.0], [-11.121, -2.752, 0.0], [0.0, 0.0, 60.48]], "symbols": "S Mo S S Mo S S Mo S S Mo S S Mo S S Mo S S Mo S S Mo S S Mo S S Mo S S Mo S S Mo S S Mo S S Mo S S Mo S S Mo S S Mo S S Mo S S Mo S S Mo S S Mo S S Mo S S Mo S S Mo S S Mo S S Mo S S Mo S S Mo S S Mo S S Mo S S Mo S S Mo S S Mo S S Mo S S Mo S S Mo S S Mo S S Mo S S Mo S S Mo S S Mo S S Mo S S Mo S S Mo S As In Al As As In Al As As In Al As As In Al As As In Al As As In Al As As In Al As As In Al As As In Al As As In Al As As In Al As As In Al As As In Al As As In Al As As In Al As As In Al As As In Al As As In Al As As In Al As As In Al As As In Al As As In Al As", "substrate_atoms": 132, "positions_from_the_learned_potential_A": [[-7.95, 0.93, 7.13], [-7.95, 2.76, 8.69], [-7.95, 0.93, 10.24], [-9.53, -0.0, 13.28], [-9.53, 1.83, 14.83], [-9.53, 0.0, 16.39], [-9.53, 1.83, 19.48], [-7.94, 0.92, 21.03], [-9.53, 1.83, 22.59], [-7.93, 0.9, 25.61], [-7.93, 2.73, 27.17], [-7.93, 0.88, 28.71], [-9.53, 3.68, 7.13], [-9.54, 5.51, 8.69], [-9.53, 3.68, 10.24], [-11.12, 2.75, 13.28], [-11.12, 4.59, 14.83], [-11.12, 2.75, 16.39], [-11.12, 4.59, 19.48], [-9.53, 3.67, 21.03], [-11.12, 4.59, 22.59], [-9.51, 3.65, 25.61], [-9.52, 5.48, 27.17], [-9.52, 3.65, 28.73], [-4.77, 0.93, 7.13], [-4.77, 2.76, 8.69], [-4.77, 0.93, 10.24], [-6.36, 0.0, 13.28], [-6.36, 1.83, 14.83], [-6.36, 0.0, 16.39], [-6.36, 1.83, 19.48], [-4.77, 0.92, 21.03], [-6.36, 1.83, 22.59], [-4.74, 0.91, 25.61], [-4.75, 2.74, 27.17], [-4.76, 0.9, 28.73], [-6.36, 3.68, 7.13], [-6.36, 5.51, 8.69], [-6.36, 3.68, 10.24], [-7.94, 2.75, 13.28], [-7.94, 4.59, 14.83], [-7.94, 2.75, 16.39], [-7.94, 4.59, 19.48], [-6.36, 3.67, 21.03], [-7.94, 4.59, 22.59], [-6.34, 3.65, 25.61], [-6.33, 5.49, 27.16], [-6.34, 3.66, 28.73], [-7.95, 6.43, 7.13], [-6.36, 0.01, 8.69], [-7.95, 6.43, 10.24], [-9.53, 5.5, 13.28], [-7.94, -0.92, 14.83], [-9.53, 5.5, 16.39], [-7.94, -0.92, 19.48], [-7.94, 6.42, 21.03], [-7.94, -0.92, 22.59], [-7.93, 6.4, 25.6], [-6.34, -0.01, 27.15], [-7.92, 6.42, 28.68], [-1.59, 0.93, 7.13], [-1.59, 2.76, 8.69], [-1.59, 0.93, 10.24], [-3.18, 0.0, 13.28], [-3.18, 1.83, 14.83], [-3.18, 0.0, 16.39], [-3.18, 1.83, 19.48], [-1.59, 0.92, 21.03], [-3.18, 1.83, 22.59], [-1.57, 0.9, 25.62], [-1.58, 2.74, 27.18], [-1.58, 0.91, 28.73], [-3.18, 3.68, 7.13], [-3.18, 5.51, 8.69], [-3.18, 3.68, 10.24], [-4.77, 2.75, 13.28], [-4.77, 4.59, 14.83], [-4.77, 2.75, 16.39], [-4.77, 4.59, 19.48], [-3.18, 3.67, 21.03], [-4.77, 4.59, 22.59], [-3.16, 3.65, 25.62], [-3.17, 5.49, 27.17], [-3.17, 3.66, 28.72], [-4.77, 6.43, 7.13], [-3.18, 0.01, 8.69], [-4.77, 6.43, 10.24], [-6.36, 5.5, 13.28], [-4.77, -0.92, 14.83], [-6.36, 5.5, 16.39], [-4.77, -0.92, 19.48], [-4.77, 6.42, 21.03], [-4.77, -0.92, 22.59], [-4.75, 6.41, 25.61], [-3.16, -0.02, 27.18], [-4.76, 6.4, 28.73], [-9.53, -1.83, 7.13], [-9.54, 0.01, 8.69], [-9.53, -1.82, 10.24], [-0.0, 0.0, 13.28], [-11.12, -0.92, 14.83], [-11.12, -2.75, 16.39], [-11.12, -0.92, 19.48], [-9.53, -1.83, 21.03], [-11.12, -0.92, 22.59], [-9.52, -1.86, 25.62], [-9.52, -0.02, 27.17], [-9.52, -1.85, 28.74], [-11.12, 0.93, 7.13], [-11.12, 2.76, 8.69], [-11.12, 0.93, 10.24], [-1.59, 2.75, 13.28], [-1.59, 4.59, 14.83], [-1.59, 2.75, 16.39], [-1.59, 4.59, 19.48], [-11.12, 0.92, 21.03], [-1.59, 4.59, 22.59], [-11.11, 0.9, 25.62], [-11.1, 2.73, 27.17], [-11.1, 0.9, 28.73], [-1.59, 6.43, 7.13], [-0.0, 0.01, 8.69], [-1.59, 6.43, 10.24], [-3.18, 5.5, 13.28], [-3.18, 7.34, 14.83], [-3.18, 5.5, 16.39], [-3.18, 7.34, 19.48], [-1.59, 6.42, 21.03], [-3.18, 7.34, 22.59], [-1.57, 6.41, 25.62], [-12.69, 5.49, 27.18], [-1.56, 6.39, 28.71], [-8.18, 6.22, 53.35], [-1.12, 5.6, 52.61], [-5.89, 0.17, 52.55], [-7.54, 1.82, 53.19], [-9.67, -0.66, 51.0], [-9.44, 5.75, 51.05], [-8.65, 1.62, 51.0], [-10.42, 3.29, 50.82], [-7.29, 2.06, 48.95], [-11.05, -1.2, 48.82], [-11.84, 2.97, 48.82], [-8.08, 6.0, 48.78], [-10.45, 3.43, 46.84], [-8.64, 1.57, 46.76], [-9.44, 5.71, 46.75], [-9.63, -0.88, 46.66], [-8.07, 6.17, 44.75], [-6.26, 4.3, 44.66], [-11.02, -1.18, 44.65], [-7.25, 1.86, 44.57], [-9.65, -0.73, 42.65], [-9.43, 5.66, 42.57], [-8.64, 1.55, 42.56], [-10.42, 3.22, 42.48], [-7.27, 2.01, 40.56], [-11.02, -1.23, 40.48], [-6.25, 4.29, 40.47], [-8.03, 5.96, 40.38], [-10.44, 3.37, 38.47], [-8.63, 1.51, 38.38], [-9.43, 5.65, 38.37], [-9.62, -0.94, 38.29], [-8.07, 6.11, 36.37], [-11.84, 2.86, 36.32], [-11.01, -1.25, 36.29], [-7.25, 1.79, 36.18], [-9.61, -0.78, 34.3], [-9.37, 5.61, 34.13], [-8.62, 1.51, 34.13], [-10.41, 3.17, 34.14], [-7.56, 1.96, 31.96], [-11.37, -1.34, 32.47], [-1.07, 5.49, 32.56], [-8.15, 5.87, 31.8], [-2.62, 7.6, 53.35], [-6.68, 4.22, 52.61], [-0.33, 1.54, 52.55], [-1.98, 3.2, 53.19], [-4.11, 0.72, 51.0], [-3.88, 7.12, 51.05], [-3.08, 2.99, 51.0], [-4.86, 4.66, 50.82], [-1.73, 3.44, 48.95], [-5.49, 0.18, 48.82], [-6.28, 4.35, 48.82], [-2.52, 7.37, 48.78], [-4.89, 4.81, 46.84], [-3.08, 2.94, 46.76], [-3.88, 7.09, 46.75], [-4.07, 0.5, 46.66], [-2.5, 7.54, 44.75], [-11.82, 2.93, 44.66], [-5.46, 0.19, 44.65], [-1.69, 3.24, 44.57], [-4.09, 0.65, 42.65], [-3.87, 7.04, 42.57], [-3.08, 2.93, 42.56], [-4.86, 4.6, 42.48], [-1.7, 3.38, 40.56], [-5.46, 0.14, 40.48], [-11.81, 2.91, 40.47], [-2.47, 7.33, 40.38], [-4.88, 4.75, 38.47], [-3.07, 2.88, 38.38], [-3.86, 7.03, 38.37], [-4.06, 0.44, 38.29], [-2.52, 7.48, 36.36], [-6.26, 4.24, 36.31], [-5.45, 0.13, 36.28], [-1.69, 3.16, 36.18], [-4.08, 0.6, 34.26], [-3.82, 7.01, 34.1], [-3.06, 2.88, 34.11], [-4.84, 4.56, 34.11], [-1.96, 3.3, 31.95], [-5.85, 0.06, 32.43], [-6.64, 4.14, 32.55], [-2.56, 7.25, 31.79]], "relaxed_positions_A": [[-7.95, 0.93, 7.13], [-7.95, 2.76, 8.69], [-7.95, 0.93, 10.24], [-9.53, 0.0, 13.28], [-9.53, 1.83, 14.83], [-9.53, 0.0, 16.39], [-9.53, 1.83, 19.48], [-7.94, 0.92, 21.03], [-9.53, 1.83, 22.59], [-7.94, 0.91, 25.62], [-7.93, 2.74, 27.18], [-7.93, 0.89, 28.72], [-9.53, 3.68, 7.13], [-9.54, 5.51, 8.69], [-9.53, 3.68, 10.24], [-11.12, 2.75, 13.28], [-11.12, 4.59, 14.83], [-11.12, 2.75, 16.39], [-11.12, 4.59, 19.48], [-9.53, 3.67, 21.03], [-11.12, 4.59, 22.59], [-9.52, 3.66, 25.63], [-9.52, 5.49, 27.18], [-9.52, 3.65, 28.74], [-4.77, 0.93, 7.13], [-4.77, 2.76, 8.69], [-4.77, 0.93, 10.24], [-6.36, 0.0, 13.28], [-6.36, 1.83, 14.83], [-6.36, 0.0, 16.39], [-6.36, 1.83, 19.48], [-4.77, 0.92, 21.03], [-6.36, 1.83, 22.59], [-4.74, 0.91, 25.63], [-4.75, 2.74, 27.18], [-4.76, 0.9, 28.74], [-6.36, 3.68, 7.13], [-6.36, 5.51, 8.69], [-6.36, 3.68, 10.24], [-7.94, 2.75, 13.28], [-7.94, 4.59, 14.83], [-7.94, 2.75, 16.39], [-7.94, 4.59, 19.48], [-6.36, 3.67, 21.03], [-7.94, 4.59, 22.59], [-6.34, 3.65, 25.63], [-6.34, 5.49, 27.17], [-6.34, 3.66, 28.74], [-7.95, 6.43, 7.13], [-6.36, 0.01, 8.69], [-7.95, 6.43, 10.24], [-9.53, 5.5, 13.28], [-7.94, -0.92, 14.83], [-9.53, 5.5, 16.39], [-7.94, -0.92, 19.48], [-7.94, 6.42, 21.03], [-7.94, -0.92, 22.59], [-7.93, 6.41, 25.61], [-6.34, -0.01, 27.16], [-7.92, 6.42, 28.7], [-1.59, 0.93, 7.13], [-1.59, 2.76, 8.69], [-1.59, 0.93, 10.24], [-3.18, 0.0, 13.28], [-3.18, 1.83, 14.83], [-3.18, 0.0, 16.39], [-3.18, 1.83, 19.48], [-1.59, 0.92, 21.03], [-3.18, 1.83, 22.59], [-1.57, 0.9, 25.64], [-1.58, 2.74, 27.19], [-1.58, 0.91, 28.75], [-3.18, 3.68, 7.13], [-3.18, 5.51, 8.69], [-3.18, 3.68, 10.24], [-4.77, 2.75, 13.28], [-4.77, 4.59, 14.83], [-4.77, 2.75, 16.39], [-4.77, 4.59, 19.48], [-3.18, 3.67, 21.03], [-4.77, 4.59, 22.59], [-3.16, 3.66, 25.63], [-3.16, 5.49, 27.18], [-3.17, 3.66, 28.73], [-4.77, 6.43, 7.13], [-3.18, 0.01, 8.69], [-4.77, 6.43, 10.24], [-6.36, 5.5, 13.28], [-4.77, -0.92, 14.83], [-6.36, 5.5, 16.39], [-4.77, -0.92, 19.48], [-4.77, 6.42, 21.03], [-4.77, -0.92, 22.59], [-4.75, 6.41, 25.63], [-3.16, -0.01, 27.19], [-4.76, 6.4, 28.74], [-9.53, -1.83, 7.13], [-9.54, 0.01, 8.69], [-9.53, -1.82, 10.24], [0.0, 0.0, 13.28], [-11.12, -0.92, 14.83], [-11.12, -2.75, 16.39], [-11.12, -0.92, 19.48], [-9.53, -1.83, 21.03], [-11.12, -0.92, 22.59], [-9.52, -1.85, 25.63], [-9.52, -0.02, 27.17], [-9.51, -1.85, 28.75], [-11.12, 0.93, 7.13], [-11.12, 2.76, 8.69], [-11.12, 0.93, 10.24], [-1.59, 2.75, 13.28], [-1.59, 4.59, 14.83], [-1.59, 2.75, 16.39], [-1.59, 4.59, 19.48], [-11.12, 0.92, 21.03], [-1.59, 4.59, 22.59], [-11.11, 0.9, 25.63], [-11.1, 2.74, 27.17], [-11.1, 0.9, 28.74], [-1.59, 6.43, 7.13], [-0.0, 0.01, 8.69], [-1.59, 6.43, 10.24], [-3.18, 5.5, 13.28], [-3.18, 7.34, 14.83], [-3.18, 5.5, 16.39], [-3.18, 7.34, 19.48], [-1.59, 6.42, 21.03], [-3.18, 7.34, 22.59], [-1.57, 6.41, 25.63], [-12.7, 5.49, 27.19], [-1.57, 6.4, 28.73], [-8.18, 6.21, 53.37], [-1.11, 5.59, 52.63], [-5.89, 0.16, 52.57], [-7.54, 1.82, 53.21], [-9.66, -0.67, 51.03], [-9.43, 5.74, 51.08], [-8.64, 1.61, 51.02], [-10.42, 3.28, 50.84], [-7.29, 2.05, 48.97], [-11.05, -1.2, 48.85], [-11.83, 2.96, 48.84], [-8.08, 5.99, 48.8], [-10.45, 3.42, 46.86], [-8.64, 1.56, 46.78], [-9.43, 5.7, 46.77], [-9.63, -0.88, 46.69], [-8.06, 6.16, 44.77], [-6.25, 4.3, 44.69], [-11.02, -1.19, 44.68], [-7.24, 1.85, 44.59], [-9.65, -0.74, 42.68], [-9.43, 5.66, 42.59], [-8.63, 1.55, 42.58], [-10.42, 3.21, 42.5], [-7.26, 2.0, 40.58], [-11.01, -1.24, 40.5], [-6.25, 4.28, 40.49], [-8.03, 5.95, 40.41], [-10.44, 3.36, 38.49], [-8.63, 1.5, 38.41], [-9.42, 5.64, 38.39], [-9.62, -0.95, 38.31], [-8.07, 6.11, 36.38], [-11.84, 2.86, 36.34], [-11.01, -1.25, 36.31], [-7.24, 1.79, 36.2], [-9.62, -0.78, 34.31], [-9.38, 5.62, 34.15], [-8.62, 1.51, 34.15], [-10.41, 3.18, 34.16], [-7.56, 1.96, 31.96], [-11.38, -1.34, 32.47], [-1.08, 5.49, 32.6], [-8.15, 5.86, 31.82], [-2.62, 7.59, 53.37], [-6.67, 4.22, 52.63], [-0.33, 1.54, 52.57], [-1.98, 3.19, 53.21], [-4.1, 0.71, 51.03], [-3.87, 7.11, 51.08], [-3.08, 2.99, 51.02], [-4.86, 4.66, 50.84], [-1.73, 3.43, 48.97], [-5.48, 0.17, 48.85], [-6.27, 4.34, 48.84], [-2.52, 7.36, 48.8], [-4.89, 4.8, 46.86], [-3.08, 2.94, 46.78], [-3.87, 7.08, 46.77], [-4.07, 0.49, 46.69], [-2.5, 7.54, 44.77], [-11.81, 2.92, 44.69], [-5.46, 0.18, 44.68], [-1.68, 3.23, 44.59], [-4.09, 0.64, 42.68], [-3.87, 7.03, 42.59], [-3.07, 2.92, 42.58], [-4.86, 4.59, 42.5], [-1.7, 3.38, 40.58], [-5.45, 0.14, 40.5], [-11.81, 2.91, 40.49], [-2.47, 7.32, 40.41], [-4.87, 4.74, 38.49], [-3.07, 2.87, 38.41], [-3.86, 7.02, 38.39], [-4.05, 0.43, 38.31], [-2.53, 7.49, 36.36], [-6.26, 4.24, 36.33], [-5.45, 0.13, 36.31], [-1.69, 3.16, 36.2], [-4.09, 0.61, 34.28], [-3.83, 7.02, 34.11], [-3.05, 2.88, 34.13], [-4.83, 4.56, 34.14], [-1.96, 3.31, 31.96], [-5.86, 0.05, 32.44], [-6.65, 4.13, 32.6], [-2.56, 7.24, 31.8]], "largest_force_eV_per_A": 0.045}, "run_times": ["structure search with the learned potential PET-MAD and D3 (220 atoms): 261 s on 16 vCPUs (Intel Xeon).", "r²SCAN+rVV10 potentials and edges of a bulk crystal in our DFT code, 2 runs (3 to 4 atoms): 4 to 9 s each on 16 vCPUs (AMD EPYC).", "HSE06 band edges of a bulk crystal in our DFT code, 2 runs (3 to 4 atoms): 7 to 17 s each on 16 vCPUs (AMD EPYC).", "r²SCAN+rVV10 relaxation of a slab in our DFT code, 3 runs (88 to 220 atoms): 64 to 423 s each on 16 vCPUs (AMD EPYC).", "r²SCAN+rVV10 single point of a slab in our DFT code, 3 runs (88 to 220 atoms): 98 to 749 s each on 16 vCPUs (AMD EPYC, Intel Xeon)."]}